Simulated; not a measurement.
{"reaction": "NiCl2 + HI → NiHCl2I", "what": "Oxidative addition in the gas: the metal inserts into the I–H bond of HI.", "about": "One reaction of two uncharged molecules in the gas. The first is a precursor for atomic layer or chemical vapour deposition, a fragment of one or the product of its earlier exchanges, and the other a co-reactant, etchant, by-product or radical that it may meet. Such reactions run where doses overlap, and are only analogues of those on a surface. The reaction was listed by rule, so the same pair may react faster in another way, and its molecules may never have been made. Each is taken as a monomer, though some, such as BH3 and many of Al's, dimerise. Formulas show which atoms are joined, and no multiple bonds.", "method": {"program": "PySCF 2.15.1, in Gaussian basis sets with density fitting. Elements beyond Kr have scalar-relativistic core potentials, and lighter ones no relativity.", "search": "The learned potential OrbMol-v2 searched each molecule's shapes, conformers and spins. It sought the path from random guesses with the bonds half made, and by drawing the free molecules together, and followed each saddle down on both sides. Isomers of one complex are taken to interconvert freely.", "structures": "The lowest few forms of each molecule and the lowest path's saddles were relaxed in ωB97X-D3(BJ), in def2-TZVP with def2-SVP on C and H. So were that path's intermediates, and the reactants' complex and the deepest one where the potential binds them by over 34 kJ/mol, in one whole spin. That functional also gave the harmonic vibrations (by finite differences), the dipoles, the Mayer bond orders and the Hirshfeld charges, whose free atoms are spherical, spin-restricted Hartree–Fock ones.", "energies": "Single points on those structures in def2-TZVPD, with no counterpoise correction. ωB97M-V is the main method, and each molecule has the spin that is lowest in it. Open shells are unrestricted, and so is a singlet saddle, pair's complex or molecule with a partly filled d shell, where ωB97X-D3(BJ) finds that lower. Those states were tested for stability only in that functional, from which the others start. The d⁰ molecules of Cr, Ru and Os were tested too, unless a doubt says otherwise, but are taken as open shells only where all four functionals prefer that by 8 kJ/mol or more, since exact exchange favours it. Other singlet molecules are restricted and untested. r²SCAN has no exact exchange, and usually puts barriers too low. Spin–orbit coupling is left out, but for the levels of free O, OH and halogen atoms, which are from separate first-order PBE0 runs in our DFT code.", "thermal_terms": "Ideal gases at 1 bar, of rigid rotors with unscaled harmonic vibrations, each in one conformer. The entropy of modes under about 100 cm⁻¹ is damped by Grimme's formula. All the methods share these terms."}, "known_errors": ["Against measurements on small molecules, ωB97M-V missed three of our five marks. Its reaction enthalpies are off by 7 kJ/mol on average (8%) in 27 cases with no transition metal, which passed, and by 20 (24%) in 14 with one, which missed. Its 16 rates of abstraction are off threefold on average, which passed. Its 12 other rates are off twentyfold, and their changes between like cases by 106%, which missed. The worst are its only two of transition metals: Ti(NMe2)4 with NH3 is ten million times too slow, for no known reason, and Fe(CO)4 with H2, which changes spin, 20,000 times too fast. Its 20 activation energies are off by 7 kJ/mol (42%), which missed. In that order CCSD(T), which lacks that Ti case, is off by 6%, 16%, elevenfold, eightfold and 21%. Four more cases have no calculated rate. Nearly all the rates are of silanes and germanes, and none is of Mo, W, Ru, Rh or Ir, nor of an exchange between centres, a silylation, an addition to an oxo or a transfer of O.", "In 47 random cases with a rate, most of them small, a separate search from other random starts gave one over ten times higher in 1 (2%), by 300,000 times, and over ten times lower in 2.", "DFT refines only the potential's lowest saddle for a stage, unless that fails. "], "molecules": {"NiCl2": {"spin": "triplet", "charges_e": ["Ni +0.41"], "dipole_D": 0.01, "symmetry_number": 2}, "HI": {"spin": "singlet", "reacting_bonds": ["I–H 1.61 Å, order 0.99"], "charges_e": ["I -0.06"], "dipole_D": 0.51, "symmetry_number": 1}, "NiHCl2I": {"spin": "singlet", "other_spins_over_it_kJ_mol": {"triplet": {"ωB97M-V": 0.9, "PW6B95-D3(BJ)": 0.9, "PBE0-D3(BJ)": 1.1, "r²SCAN-D4": -0.2}}, "reacting_bonds": ["Ni–I 2.63 Å, order 0.47", "Ni–H 1.42 Å, order 0.77"], "charges_e": ["Ni +0.19"], "dipole_D": 0.8, "symmetry_number": 1}}, "the_parted_bond_in_the_product": "I–H 4.03 Å, order 0.04", "reaction_enthalpy_at_298_K_kJ_mol": {"ωB97M-V": 134.5, "PW6B95-D3(BJ)": 122.4, "PBE0-D3(BJ)": 119.7, "r²SCAN-D4": 87.0, "range": "47.5 kJ/mol, 41% of their mean size", "signs": "agree"}, "of_which_zero_point_kJ_mol": 4.8, "reaction_entropy_at_298_K_J_mol_K": -122.8, "ωB97M-V_reaction_free_energy_at_1_bar_kJ_mol": {"100 °C": 180.4, "200 °C": 192.8, "300 °C": 205.0, "400 °C": 217.2}, "paths": [{"whole_spin": "singlet", "tries": 240, "path": "None was found, which doesn't show that the reaction is slow."}, {"whole_spin": "triplet", "tries": 240, "path": "None was found, which doesn't show that the reaction is slow.", "lowest_complexes_found": [{"what": "the reactants' complex", "enthalpy_over_the_free_reactants_at_298_K_kJ_mol": {"ωB97M-V": -41.5, "PW6B95-D3(BJ)": -42.7, "PBE0-D3(BJ)": -46.0, "r²SCAN-D4": -44.2, "range": "4.5 kJ/mol, 10% of their mean size", "signs": "agree"}, "entropy_at_298_K_J_mol_K": -105.1, "parting": ["I–H 1.61 Å, order 0.96"], "forming": ["Ni–I 2.63 Å, order 0.52", "Ni–H 3.24 Å, order 0.00"], "charge_on_the_first_reactants_atoms_e": -0.29, "spin_on_them": 1.9}]}], "doubts": ["Some of these results are doubtful; see the notes after them."], "notes_on_the_results": {"doubts": ["NiHCl2I mixes spins (⟨S²⟩ is 1.05 in ωB97M-V, for 0), so one determinant describes it poorly, and nothing was projected out.", "In ωB97X-D3(BJ) NiHCl2I has a triplet form at least 177 kJ/mol lower, in which a new H–I bond has formed and a ligand has left the Ni, so it may not last."]}, "run_times": ["search over shapes, conformers and spins, with the learned potential OrbMol-v2, 3 runs (2 to 5 atoms): 7 to 20 s each on 4 vCPUs (Intel Xeon).", "ωB97X-D3(BJ) relaxations and vibrations, and single points in four functionals, in PySCF, 2 runs (3 to 5 atoms): 596 to 3,521 s each on 16 vCPUs (AMD EPYC, Intel Xeon).", "ωB97X-D3(BJ) relaxations and vibrations, and single points in four functionals, in PySCF (2 atoms): 11 s on 4 vCPUs (AMD EPYC).", "search for a reaction's path, with the learned potential OrbMol-v2, 4 runs (5 atoms): 126 to 184 s each on 16 vCPUs (AMD EPYC, Intel Xeon).", "ωB97X-D3(BJ) relaxation of a complex, its vibrations, and single points in four functionals, in PySCF (5 atoms): 832 s on 8 vCPUs (AMD EPYC)."]}